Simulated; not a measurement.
{"material": "Cmc2₁ MoP₂(111) on Pmc2₁ ScAlN₂(010) [wurtzite (10-10)]", "family": "metals on semiconductors and insulators", "design": {"substrate": "ScAlN2", "film": "MoP2", "fit": 1}, "method": "One abrupt interface between two stoichiometric slabs in vacuum, at 0 K, with the film strained to the substrate. Indices are on the axes of each space group's standard setting. Each crystal was relaxed beforehand in r²SCAN+rVV10 in VASP. The learned potential PET-MAD ranked its faces and endings, and with D3 chose the arrangement, and but for magnetic metals and some other magnets set the film's thinning and inner displacements and each slab's far face, which DFT holds as they are. r²SCAN+rVV10 in our DFT code (PAW, 480 eV, dipole correction) relaxed up to 6 Å on each side of the interface, and the same atoms of each slab alone, for up to three pairs of endings. The values are those of the pair with the highest work of separation less the cost of its two cuts, which is the potential's less what the bare slabs gain in DFT. Band edges are those of the unstrained bulk crystals in HSE06, plus any spin–orbit shift from r²SCAN in VASP, lined up by the atoms' potentials in each slab's middle, and followed to the interface along any field there.", "check_against_measurements": {"summary": "The barriers were compared with published measurements on 249 pairs, whatever face was measured and with a pair's two barriers related by its measured gap, and were 0.45 eV off for electrons and 0.53 for holes (root mean square), with the largest misses on wide gaps. Their differences between two substrates under one metal beat predicting none, though for electrons only narrowly without the gaps of over 5 eV, but those between two metals on one substrate didn't: they were 0.44 eV off against 0.38, though 70% of those measured at 0.2 eV or more had the right sign. The works were compared with those of 62 pairs, mostly from liquid drops on ceramics or glass and then raised by 28% (the median by which the solid metals' calculated surface energies exceed their liquids' measured surface tensions), and were 0.76 J/m² too high on average, most of all on nitrides, SiC and diamond, and their differences were worse than predicting none (1.04 against 0.54 J/m²). The dipole is unchecked. Where two metals' barriers were calculated to differ by 0.65 eV or more, the measured difference was typically a third of that, so a ranking of metals is the calculation's, and may not hold in real contacts. The 25 electron barriers that were calculated at 0.6 eV or less, with 1.5 eV or more for holes, were 0.5 eV too low on average. About a fifth of the library was added after this comparison: most of its magnets, ordered alloys and semimetals, every crystal of over 24 atoms, and those with Pr, Nd or a noble gas. Eleven electron barriers with those metals, seven of them Cr's, were then 0.77 eV off, or 0.43 without Cr on BN, which was 2.2 eV too low. Three more were stopped unfinished.", "properties": {"electron barrier": {"bar": "missed, with an error in a change of substrate of 0.63 eV, against a bar of 0.40 and 1.31 for predicting no change", "least_change_taken_as_resolved": "0.65 eV"}, "hole barrier": {"bar": "missed, with an error in a change of substrate of 0.80 eV, against a bar of 0.40 and 1.71 for predicting no change", "least_change_taken_as_resolved": "0.8 eV"}}, "failed": {"a barrier's change between two metals on one substrate": "an error of 0.44 eV, against a bar of 0.40 and 0.38 for predicting no change", "work of separation": "an error in a change of 1.04 J/m², against a bar of 0.45 and 0.54 for predicting no change"}}, "known_limit": "Against measurements of liquid metals on crystals with a gap, this method's works of separation did worse than predicting no change. They are those of ideal, clean faces, and can be many times the measured ones, above all on diamond, SiC and nitrides.", "warnings": ["Under this face, ScAlN₂'s ordered cell has planes with unlike shares of Sc and Al, where a random alloy's are alike. So its bare levels and the values belong to this ordering and ending, and needn't be the alloy's.", "ScAlN₂ is a small ordered cell, which stands for a crystal whose mixed atoms are usually disordered. Its gap and band edges may differ from a random one's by a few tenths of an eV.", "Nothing tests how far the two crystals would react in time, or whether this interface could be grown. Other faces, endings or oxygen contents can give very different values."], "caution": "Some of these results are doubtful; see the notes after them.", "substrate": {"formula": "ScAlN2", "space_group": "Pmc2_1", "lattice_lengths_A": [3.322, 5.916, 4.934], "face": "(010)", "cells_in_the_ending": 1, "outer_planes_before_relaxing": "ScN, AlN at 1.0 Å, AlN at 2.8 Å", "on_the_relaxed_bare_face": "each element's outermost atom lies at a depth of 0.0 Å for Sc, 0.1 Å for N and 0.9 Å for Al", "hse06_gap_eV": 4.21, "r2scan_rvv10_gap_without_spin_orbit_coupling_eV": 3.37, "spin_orbit_coupling_included": false, "bare_ionisation_energy_eV": 4.48, "bare_electron_affinity_eV": 0.27}, "film": {"formula": "MoP2", "space_group": "Cmc2_1", "lattice_lengths_A": [3.156, 11.183, 4.99], "face": "(111)", "cells_in_the_ending": 1, "outer_planes_before_relaxing": "MoP₂, P at 0.5 Å, Mo at 1.0 Å, P at 1.4 Å", "on_the_relaxed_bare_face": "each element's outermost atom lies at a depth of 0.0 Å for P and 0.4 Å for Mo", "note": "The lattice lengths are the unstrained crystal's, and the bare levels the strained film's.", "bare_work_function_eV": 4.86}, "fit": "2 cells of MoP₂(111) on 4 of ScAlN₂(010), with [10-1] along [10-1], in 65.6 Å² and 188 atoms; the film is strained by +0.9% and −4.3% in the plane and +1.2% along its normal", "values": {"electron_barrier_eV": 1.35, "hole_barrier_eV": 2.85, "work_of_separation_J_per_m2": 1.95, "shortest_distance_across_A": 1.8, "interface_dipole_eV": 3.24}, "standard_errors": {}, "definitions": {"electron_barrier_eV": "The substrate's conduction edge less the Fermi level.", "hole_barrier_eV": "The Fermi level less the substrate's valence edge.", "work_of_separation_J_per_m2": "The energy to part the interface into two relaxed slabs, with the film still strained.", "shortest_distance_across_A": "The shortest distance between an atom of the substrate and one of the film.", "interface_dipole_eV": "How far joining raises the film's levels against the substrate's, from where a common vacuum level puts them."}, "search": ["the learned potential PET-MAD, with D3's dispersion, relaxed 32 placings, and has a work of separation of 2.24 J/m² for this one", "ScAlN₂ ends, before relaxing and in one cell of its face, in ScN, AlN at 1.0 Å, AlN at 2.8 Å", "MoP₂ ends, before relaxing and in one cell of its face, in MoP₂, P at 0.5 Å, Mo at 1.0 Å, P at 1.4 Å", "ScAlN₂'s indices are on its ordered cell's axes, and its (010) is the (10-10) face of its parent wurtzite"], "other_endings": [], "bonding": "shortest distance across 1.80 Å (P–N, the film's atom first); contacts within 1.17 times their covalent radii and 0.7 Å of both atoms' shortest: P–N 4.6 per nm² at 1.80–1.85 Å, Mo–N 1.5 per nm² at 2.27 Å, P–Sc 7.6 per nm² at 2.60–2.90 Å, Mo–Sc 6.1 per nm² at 2.87–3.00 Å", "structure": {"cell_A": [[3.322, 4.934, 0.0], [-9.965, 4.934, 0.0], [0.0, 0.0, 50.4]], "symbols": "Sc N Al N N Al N Sc Sc N Al N N Al N Sc Sc N Al N N Al N Sc Sc N Al N N Al N Sc Sc N Al N N Al N Sc Sc N Al N N Al N Sc Sc N Al N N Al N Sc Sc N Al N N Al N Sc Sc N Al N N Al N Sc Sc N Al N N Al N Sc Sc N Al N N Al N Sc Sc N Al N N Al N Sc Sc N Al N N Al N Sc Sc N Al N N Al N Sc Sc N Al N N Al N Sc Sc N Al N N Al N Sc P Mo P P Mo P P Mo P P Mo P P Mo P P Mo P P Mo P P Mo P P Mo P P Mo P P Mo P P Mo P P Mo P P Mo P P Mo P P Mo P P Mo P P Mo P P Mo P P Mo P", "substrate_atoms": 128, "positions_from_the_learned_potential_A": [[-6.65, 4.9, 7.55], [-6.65, 7.8, 7.58], [-4.99, 7.37, 8.41], [-4.99, 5.45, 8.56], [-4.99, 7.9, 10.23], [-8.31, 4.84, 10.35], [-6.65, 5.24, 11.25], [-6.65, 7.41, 11.3], [-6.64, 4.94, 13.37], [-6.64, 7.71, 13.42], [-4.98, 7.31, 14.34], [-4.98, 5.43, 14.46], [-4.98, 7.9, 16.12], [-8.3, 4.84, 16.23], [-6.64, 5.24, 17.16], [-6.64, 7.4, 17.21], [-6.64, 4.94, 19.28], [-6.64, 7.71, 19.33], [-4.98, 7.31, 20.26], [-4.98, 5.43, 20.38], [-4.98, 7.9, 22.03], [-8.3, 4.84, 22.15], [-6.64, 5.24, 23.08], [-6.64, 7.4, 23.12], [-6.67, 4.92, 25.16], [-6.67, 7.71, 25.24], [-5.0, 7.3, 26.12], [-5.0, 5.43, 26.21], [-5.03, 7.82, 27.91], [-8.28, 4.74, 28.05], [-6.64, 5.14, 28.96], [-6.67, 7.33, 29.09], [-3.33, 4.9, 7.55], [-3.33, 7.8, 7.58], [-1.67, 7.37, 8.41], [-1.67, 5.45, 8.56], [-4.99, 2.97, 10.23], [-4.99, 4.84, 10.35], [-3.33, 5.24, 11.25], [-3.33, 7.41, 11.3], [-3.32, 4.94, 13.37], [-3.32, 7.71, 13.42], [-1.66, 7.31, 14.34], [-1.66, 5.43, 14.46], [-4.98, 2.96, 16.12], [-4.98, 4.84, 16.23], [-3.32, 5.24, 17.16], [-3.32, 7.4, 17.21], [-3.32, 4.94, 19.28], [-3.32, 7.71, 19.33], [-1.66, 7.31, 20.26], [-1.66, 5.43, 20.38], [-4.98, 2.96, 22.03], [-4.98, 4.84, 22.15], [-3.32, 5.24, 23.08], [-3.32, 7.4, 23.12], [-3.31, 4.95, 25.17], [-3.33, 7.71, 25.24], [-1.64, 7.34, 26.13], [-1.66, 5.46, 26.3], [-4.91, 3.01, 27.87], [-5.03, 4.89, 27.96], [-3.42, 5.31, 29.01], [-3.27, 7.57, 28.95], [-6.65, 9.84, 7.55], [-0.01, 2.86, 7.58], [-8.31, 7.37, 8.41], [-8.31, 5.45, 8.56], [1.66, 2.97, 10.23], [1.66, 4.84, 10.35], [-0.0, 0.31, 11.25], [-0.0, 2.47, 11.3], [-0.0, 0.0, 13.37], [0.0, 2.77, 13.42], [-8.3, 7.31, 14.34], [-8.3, 5.43, 14.46], [1.66, 2.96, 16.12], [1.66, 4.84, 16.23], [0.0, 0.31, 17.16], [0.0, 2.47, 17.21], [-0.0, 0.0, 19.28], [0.0, 2.77, 19.33], [-8.3, 7.31, 20.26], [-8.3, 5.43, 20.38], [1.66, 2.96, 22.03], [1.66, 4.84, 22.15], [0.0, 0.31, 23.08], [0.0, 2.47, 23.12], [3.3, 4.94, 25.19], [-0.0, 2.78, 25.26], [-8.3, 7.29, 26.14], [-8.33, 5.41, 26.32], [1.67, 2.93, 27.92], [1.62, 4.77, 28.06], [0.04, 0.14, 29.07], [-0.04, 2.31, 28.82], [-0.01, 4.9, 7.55], [-3.33, 2.86, 7.58], [-1.67, 2.43, 8.41], [1.65, 5.45, 8.56], [-1.67, 2.97, 10.23], [-1.67, 4.84, 10.35], [-0.0, 5.24, 11.25], [-3.33, 2.47, 11.3], [-0.0, 4.94, 13.37], [-3.32, 2.77, 13.42], [-1.66, 2.38, 14.34], [1.66, 5.43, 14.46], [-1.66, 2.96, 16.12], [-1.66, 4.84, 16.23], [0.0, 5.24, 17.16], [-3.32, 2.47, 17.21], [-0.0, 4.94, 19.28], [-3.32, 2.77, 19.33], [-1.66, 2.38, 20.26], [1.66, 5.43, 20.38], [-1.66, 2.96, 22.03], [-1.66, 4.84, 22.15], [0.0, 5.24, 23.08], [-3.32, 2.47, 23.12], [0.01, 4.95, 25.2], [-3.31, 2.78, 25.23], [-1.69, 2.42, 26.17], [1.67, 5.47, 26.35], [-1.69, 3.08, 27.93], [-1.63, 4.94, 28.07], [0.02, 5.39, 28.98], [-3.32, 2.73, 29.13], [-0.48, 1.25, 42.85], [0.59, 3.21, 42.2], [-7.01, 8.39, 41.88], [0.95, 5.63, 41.88], [-8.74, 5.19, 41.47], [-1.57, 3.85, 41.39], [0.75, 2.29, 40.12], [2.01, 4.41, 39.77], [-8.91, 4.43, 39.21], [-0.99, 1.8, 38.97], [-7.31, 6.3, 38.93], [-0.12, 4.87, 38.71], [2.21, 3.36, 37.55], [0.12, 0.55, 37.16], [-2.5, 3.06, 36.58], [0.49, 2.9, 36.36], [-0.89, 4.91, 36.32], [-2.01, 1.04, 36.08], [-6.32, 9.35, 34.92], [-8.41, 6.53, 34.54], [-1.04, 4.14, 33.99], [1.89, 3.99, 33.76], [0.54, 6.0, 33.81], [-0.58, 2.06, 33.62], [-8.22, 5.54, 32.08], [-7.04, 7.69, 31.99], [0.21, 5.32, 30.75], [-0.12, 0.11, 30.86], [-1.36, 2.06, 31.45], [0.74, 3.21, 31.11], [-5.46, 3.72, 42.85], [-4.4, 5.68, 42.2], [-2.02, 5.92, 41.88], [-4.03, 8.1, 41.88], [-3.75, 2.72, 41.47], [-6.55, 6.31, 41.39], [-4.23, 4.76, 40.12], [-2.97, 6.88, 39.77], [-3.93, 1.96, 39.21], [-5.97, 4.26, 38.97], [-2.33, 3.84, 38.93], [-5.1, 7.34, 38.71], [-2.78, 5.82, 37.55], [-4.86, 3.02, 37.16], [-7.49, 5.53, 36.58], [-4.49, 5.37, 36.36], [-5.87, 7.38, 36.32], [-6.99, 3.51, 36.08], [-1.37, 6.92, 34.94], [-3.44, 4.1, 34.56], [-6.05, 6.6, 33.95], [-3.07, 6.43, 33.71], [-4.46, 8.44, 33.6], [-5.54, 4.6, 33.4], [-3.25, 3.03, 32.32], [-1.97, 5.14, 32.02], [-4.72, 7.71, 31.2], [-5.06, 2.54, 31.26], [-6.31, 4.56, 31.11], [-3.98, 5.49, 30.7]], "relaxed_positions_A": [[-6.65, 4.9, 7.55], [-6.65, 7.8, 7.58], [-4.99, 7.37, 8.41], [-4.99, 5.45, 8.56], [-4.99, 7.9, 10.23], [-8.31, 4.84, 10.35], [-6.65, 5.24, 11.25], [-6.65, 7.41, 11.3], [-6.64, 4.94, 13.37], [-6.64, 7.71, 13.42], [-4.98, 7.31, 14.34], [-4.98, 5.43, 14.46], [-4.98, 7.9, 16.12], [-8.3, 4.84, 16.23], [-6.64, 5.24, 17.16], [-6.64, 7.4, 17.21], [-6.64, 4.94, 19.28], [-6.64, 7.71, 19.33], [-4.98, 7.31, 20.26], [-4.98, 5.43, 20.38], [-4.98, 7.9, 22.03], [-8.3, 4.84, 22.15], [-6.64, 5.24, 23.08], [-6.64, 7.4, 23.12], [-6.66, 4.92, 25.18], [-6.65, 7.71, 25.23], [-4.99, 7.3, 26.14], [-4.98, 5.42, 26.21], [-5.0, 7.81, 27.91], [-8.27, 4.74, 28.08], [-6.63, 5.15, 28.95], [-6.64, 7.34, 29.1], [-3.33, 4.9, 7.55], [-3.33, 7.8, 7.58], [-1.67, 7.37, 8.41], [-1.67, 5.45, 8.56], [-4.99, 2.97, 10.23], [-4.99, 4.84, 10.35], [-3.33, 5.24, 11.25], [-3.33, 7.41, 11.3], [-3.32, 4.94, 13.37], [-3.32, 7.71, 13.42], [-1.66, 7.31, 14.34], [-1.66, 5.43, 14.46], [-4.98, 2.96, 16.12], [-4.98, 4.84, 16.23], [-3.32, 5.24, 17.16], [-3.32, 7.4, 17.21], [-3.32, 4.94, 19.28], [-3.32, 7.71, 19.33], [-1.66, 7.31, 20.26], [-1.66, 5.43, 20.38], [-4.98, 2.96, 22.03], [-4.98, 4.84, 22.15], [-3.32, 5.24, 23.08], [-3.32, 7.4, 23.12], [-3.3, 4.94, 25.18], [-3.31, 7.71, 25.23], [-1.64, 7.32, 26.15], [-1.65, 5.45, 26.31], [-4.91, 3.0, 27.89], [-5.02, 4.87, 27.99], [-3.43, 5.33, 28.99], [-3.28, 7.54, 28.99], [-6.65, 9.84, 7.55], [-0.01, 2.86, 7.58], [-8.31, 7.37, 8.41], [-8.31, 5.45, 8.56], [1.66, 2.97, 10.23], [1.66, 4.84, 10.35], [-0.0, 0.31, 11.25], [-0.0, 2.47, 11.3], [0.0, 0.0, 13.37], [0.0, 2.77, 13.42], [-8.3, 7.31, 14.34], [-8.3, 5.43, 14.46], [1.66, 2.96, 16.12], [1.66, 4.84, 16.23], [0.0, 0.31, 17.16], [0.0, 2.47, 17.21], [0.0, 0.0, 19.28], [0.0, 2.77, 19.33], [-8.3, 7.31, 20.26], [-8.3, 5.43, 20.38], [1.66, 2.96, 22.03], [1.66, 4.84, 22.15], [0.0, 0.31, 23.08], [0.0, 2.47, 23.12], [3.31, 4.94, 25.21], [0.0, 2.78, 25.25], [-8.29, 7.29, 26.16], [-8.32, 5.4, 26.31], [1.68, 2.92, 27.92], [1.63, 4.77, 28.09], [0.05, 0.13, 29.07], [-0.02, 2.28, 28.85], [-0.01, 4.9, 7.55], [-3.33, 2.86, 7.58], [-1.67, 2.43, 8.41], [1.65, 5.45, 8.56], [-1.67, 2.97, 10.23], [-1.67, 4.84, 10.35], [-0.0, 5.24, 11.25], [-3.33, 2.47, 11.3], [0.0, 4.94, 13.37], [-3.32, 2.77, 13.42], [-1.66, 2.38, 14.34], [1.66, 5.43, 14.46], [-1.66, 2.96, 16.12], [-1.66, 4.84, 16.23], [0.0, 5.24, 17.16], [-3.32, 2.47, 17.21], [0.0, 4.94, 19.28], [-3.32, 2.77, 19.33], [-1.66, 2.38, 20.26], [1.66, 5.43, 20.38], [-1.66, 2.96, 22.03], [-1.66, 4.84, 22.15], [0.0, 5.24, 23.08], [-3.32, 2.47, 23.12], [0.01, 4.95, 25.22], [-3.3, 2.77, 25.22], [-1.68, 2.4, 26.19], [1.68, 5.45, 26.35], [-1.68, 3.06, 27.94], [-1.63, 4.92, 28.11], [0.03, 5.41, 28.94], [-3.3, 2.69, 29.14], [-0.52, 1.3, 42.9], [0.55, 3.26, 42.25], [-7.04, 8.43, 41.94], [0.91, 5.68, 41.93], [-8.77, 5.23, 41.52], [-1.6, 3.89, 41.44], [0.72, 2.34, 40.17], [1.98, 4.46, 39.82], [-8.95, 4.48, 39.26], [-1.02, 1.84, 39.03], [-7.35, 6.35, 38.98], [-0.16, 4.92, 38.76], [2.17, 3.4, 37.61], [0.08, 0.6, 37.21], [-2.54, 3.11, 36.63], [0.45, 2.95, 36.42], [-0.93, 4.96, 36.37], [-2.05, 1.09, 36.13], [-6.35, 9.42, 34.95], [-8.45, 6.57, 34.59], [-1.06, 4.15, 34.06], [1.85, 4.03, 33.82], [0.46, 6.04, 33.84], [-0.64, 2.07, 33.61], [-8.22, 5.58, 32.07], [-7.08, 7.74, 32.01], [0.24, 5.42, 30.74], [-0.13, 0.2, 30.91], [-1.36, 2.2, 31.39], [0.73, 3.32, 31.12], [-5.5, 3.76, 42.9], [-4.44, 5.73, 42.25], [-2.06, 5.97, 41.94], [-4.07, 8.14, 41.93], [-3.79, 2.77, 41.52], [-6.59, 6.36, 41.44], [-4.27, 4.81, 40.17], [-3.01, 6.92, 39.82], [-3.97, 2.01, 39.26], [-6.01, 4.31, 39.03], [-2.37, 3.88, 38.98], [-5.14, 7.38, 38.76], [-2.82, 5.87, 37.61], [-4.9, 3.07, 37.21], [-7.53, 5.57, 36.63], [-4.53, 5.41, 36.42], [-5.91, 7.43, 36.37], [-7.03, 3.55, 36.13], [-1.41, 6.96, 35.0], [-3.47, 4.14, 34.6], [-6.11, 6.66, 33.99], [-3.1, 6.46, 33.78], [-4.51, 8.47, 33.63], [-5.59, 4.65, 33.46], [-3.22, 3.12, 32.36], [-1.89, 5.17, 32.04], [-4.73, 7.72, 31.24], [-5.06, 2.61, 31.39], [-6.32, 4.57, 31.12], [-3.92, 5.51, 30.72]], "largest_force_eV_per_A": 0.044}, "notes_on_the_results": {"warnings": ["The slab of ScAlN₂ carries a field, by which its levels are put 0.13 eV lower at the interface than in its middle. The values are less sure for that."]}, "run_times": ["structure search with the learned potential PET-MAD and D3 (188 atoms): 323 s on 16 vCPUs (AMD EPYC).", "r²SCAN+rVV10 potentials and edges of a bulk crystal in our DFT code (8 atoms): 4 s on 16 vCPUs (AMD EPYC).", "HSE06 band edges of a bulk crystal in our DFT code (8 atoms): 5 s on 16 vCPUs (AMD EPYC).", "r²SCAN+rVV10 relaxation of a slab in our DFT code, 3 runs (60 to 188 atoms): 113 to 1,312 s each on 16 vCPUs (AMD EPYC).", "r²SCAN+rVV10 single point of a slab in our DFT code (188 atoms): 298 s on 60 vCPUs (AMD EPYC).", "r²SCAN+rVV10 single point of a slab in our DFT code, 2 runs (60 to 128 atoms): 27 to 110 s each on 16 vCPUs (AMD EPYC)."]}